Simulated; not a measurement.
{"series": "Pairs of Ga on a site of Sn with a defect on a site of Sn in rutile SnO2, at the charge +1", "what_changes": "the partner", "about": "These values are gathered from the members' own records, and the series may have further members that aren't given here. A pair of members is compared in the methods that have both. The methods disagree on it if two put it in opposite orders, each by more than any stated margin, and it's otherwise too close to tell if one is within that margin. Signs are counted likewise. A percentage is null where the mean size is within the margin. Agreement between methods doesn't show that they're right.", "quantities": [{"quantity": "the relaxation volume with the Fermi level tied to the conduction band's edge, in Å³", "methods_and_checks": ["Plane-wave PAW DFT, from supercells' stresses, with each method on its own lattice. Against measurements, and as a share of their mean size, HSE06 missed the volumes of 12 dopants in Si, Ge, GaAs and diamond by 20% on average, the pressure shifts of 16 levels in Si, Ge, GaAs and InP by 19%, and the traceless dipoles of 6 defects in Si and diamond by 26%, with every clear sign right. Most of those levels' shifts are largely the band's own. No other host was checked, and so no oxide or nitride."], "members": [{"member": "Nb on a site of Sn", "HSE06": 3.8, "DD-r²SCAN": 3.8, "HSEsol": 3.3}, {"member": "Sb on a site of Sn", "HSE06": 2.7, "DD-r²SCAN": 2.5, "HSEsol": 2.3}, {"member": "Ta on a site of Sn", "HSE06": 3.6, "DD-r²SCAN": 3.7, "HSEsol": 3.2}], "agreement": {"margin": 0.7, "all methods": {"on_each_member's_sign": {"agree": 3, "disagree": 0}, "on_each_pair's_order": {"agree": 2, "disagree": 0, "too_close_to_tell": 1}}, "DD-r²SCAN against HSE06": {"on_each_member's_sign": {"agree": 3, "disagree": 0}, "on_each_pair's_order": {"agree": 2, "disagree": 0, "too_close_to_tell": 1}, "mean_difference": -0.0333, "mean_absolute_difference_as_percent_of_the_mean_size": 3.0, "mean_absolute_difference_in_changes_between_members_as_percent_of_their_mean_size": 27.3}, "HSEsol against HSE06": {"on_each_member's_sign": {"agree": 3, "disagree": 0}, "on_each_pair's_order": {"agree": 2, "disagree": 0, "too_close_to_tell": 1}, "mean_difference": -0.433, "mean_absolute_difference_as_percent_of_the_mean_size": 12.9, "mean_absolute_difference_in_changes_between_members_as_percent_of_their_mean_size": 9.1}}}]}